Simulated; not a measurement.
{"series": "A film of a monoclinic (P2₁/c) fluorite-type crystal (001), 8 cation planes thick, at the polar bulk's lattice, between RuAl(110) electrodes", "what_changes": "the film", "about": "These values are gathered from the members' own records, and the series may have further members that aren't given here. A pair of members is compared in the methods that have both. The methods disagree on it if two put it in opposite orders, each by more than any stated margin, and it's otherwise too close to tell if one is within that margin. Signs are counted likewise. A percentage is null where the mean size is within the margin. Agreement between methods doesn't show that they're right.", "quantities": [{"quantity": "the mean of the two faces' electron barriers, with HSE06's band edges, in eV", "methods_and_checks": ["Each is a shorted, periodic stack at 0 K, relaxed in r²SCAN+rVV10 in VASP from one domain, with interfaces that the learned potential PET-MAD proposed. The other methods are single points on that structure. The electrodes are strained onto the film, by amounts and in cells that can differ between members. An alloy is one ordered arrangement. A stack with an electrode of pure Fe, Co or Ni has collinear spin, and any other has no spin, even if it's magnetic. A barrier is the distance from the Fermi level to the film's band edge, extrapolated to its outermost cations along the straight line of the electrostatic potential at its middle's atoms, whose slope is the field. In a polar (001) fluorite that line is fitted with a tail from each face, which falls to 31% a plane, so its field is the one that the middle would have without the faces' distortions. The values with HSE06's edges are r²SCAN+rVV10's, moved by HSE06's shift of the edge in the film's bulk, so for one bulk their changes are r²SCAN+rVV10's own. These ideal interfaces miss our marks against measured ones, which are rough, oxidised and full of defects. Our 52 barriers with HSE06's edges are a mean of 0.6 eV (28%) off, counting three that we couldn't calculate as wholly wrong, and their changes between electrodes 0.47 eV (94%), with 71% of signs right. In GaN the Fermi level always came out too near the valence band, by up to 1.2 eV. In our own tests, HSE06 in the whole stack differed from its edges alone by a mean of 0.15 eV, and by up to 0.7 (25%). An electrode twice as thick moved two stacks' barriers by up to 0.07 eV (3%), and Quantum ESPRESSO matched VASP's PBEsol barriers to a mean of 0.01 eV (under 1%). Faces of nearly the same energy can have very different barriers, and the search can miss a lower one. Between HfO₂, Hf₀.₅Zr₀.₅O₂ and ZrO₂ on one electrode, beyond the usual shift between those films, 30% of the barriers differed by over 0.25 eV (14% of their mean), and the worst by 2.5 eV, which can reverse the change on switching. So such a difference may come from the face that was found, and not from the film or electrode."], "members": [{"member": "HfO₂", "note": "Its cell has 79 Å², with an electrode strained by up to 3%.", "HSE06's edges on r²SCAN+rVV10's line-up": 1.95}, {"member": "Hf₀.₅Zr₀.₅O₂", "note": "Its cell has 79 Å², with an electrode strained by up to 3%.", "HSE06's edges on r²SCAN+rVV10's line-up": 1.67}, {"member": "ZrO₂", "note": "Its cell has 80 Å², with an electrode strained by up to 4%.", "HSE06's edges on r²SCAN+rVV10's line-up": 1.49}]}, {"quantity": "the mean of the two faces' electron barriers, in eV", "methods_and_checks": ["Each is a shorted, periodic stack at 0 K, relaxed in r²SCAN+rVV10 in VASP from one domain, with interfaces that the learned potential PET-MAD proposed. The other methods are single points on that structure. The electrodes are strained onto the film, by amounts and in cells that can differ between members. An alloy is one ordered arrangement. A stack with an electrode of pure Fe, Co or Ni has collinear spin, and any other has no spin, even if it's magnetic. A barrier is the distance from the Fermi level to the film's band edge, extrapolated to its outermost cations along the straight line of the electrostatic potential at its middle's atoms, whose slope is the field. In a polar (001) fluorite that line is fitted with a tail from each face, which falls to 31% a plane, so its field is the one that the middle would have without the faces' distortions. These ideal interfaces miss our marks against measured ones, which are rough, oxidised and full of defects. Our 52 barriers with HSE06's edges are a mean of 0.6 eV (28%) off, counting three that we couldn't calculate as wholly wrong, and their changes between electrodes 0.47 eV (94%), with 71% of signs right. In GaN the Fermi level always came out too near the valence band, by up to 1.2 eV. In our own tests, HSE06 in the whole stack differed from its edges alone by a mean of 0.15 eV, and by up to 0.7 (25%). An electrode twice as thick moved two stacks' barriers by up to 0.07 eV (3%), and Quantum ESPRESSO matched VASP's PBEsol barriers to a mean of 0.01 eV (under 1%). Faces of nearly the same energy can have very different barriers, and the search can miss a lower one. Between HfO₂, Hf₀.₅Zr₀.₅O₂ and ZrO₂ on one electrode, beyond the usual shift between those films, 30% of the barriers differed by over 0.25 eV (14% of their mean), and the worst by 2.5 eV, which can reverse the change on switching. So such a difference may come from the face that was found, and not from the film or electrode."], "members": [{"member": "HfO₂", "note": "Its cell has 79 Å², with an electrode strained by up to 3%.", "r²SCAN+rVV10": 1.55, "PBEsol": 1.29, "LDA": 1.2, "RPBE": 1.42, "TASK": 1.99}, {"member": "Hf₀.₅Zr₀.₅O₂", "note": "Its cell has 79 Å², with an electrode strained by up to 3%.", "r²SCAN+rVV10": 1.28, "PBEsol": 1.05, "LDA": 0.99, "RPBE": 1.14, "TASK": 1.63}, {"member": "ZrO₂", "note": "Its cell has 80 Å², with an electrode strained by up to 4%.", "r²SCAN+rVV10": 1.1, "PBEsol": 0.89, "LDA": 0.84, "RPBE": 0.97, "TASK": 1.44}], "agreement": {"margin": 0.05, "all methods": {"on_each_member's_sign": {"agree": 3, "disagree": 0}, "on_each_pair's_order": {"agree": 3, "disagree": 0}}, "PBEsol against r²SCAN+rVV10": {"on_each_member's_sign": {"agree": 3, "disagree": 0}, "on_each_pair's_order": {"agree": 3, "disagree": 0}, "mean_difference": -0.233, "mean_absolute_difference_as_percent_of_the_mean_size": 17.8, "mean_absolute_difference_in_changes_between_members_as_percent_of_their_mean_size": 11.1}, "LDA against r²SCAN+rVV10": {"on_each_member's_sign": {"agree": 3, "disagree": 0}, "on_each_pair's_order": {"agree": 3, "disagree": 0}, "mean_difference": -0.3, "mean_absolute_difference_as_percent_of_the_mean_size": 22.9, "mean_absolute_difference_in_changes_between_members_as_percent_of_their_mean_size": 20.0}, "RPBE against r²SCAN+rVV10": {"on_each_member's_sign": {"agree": 3, "disagree": 0}, "on_each_pair's_order": {"agree": 3, "disagree": 0}, "mean_difference": -0.133, "mean_absolute_difference_as_percent_of_the_mean_size": 10.2, "mean_absolute_difference_in_changes_between_members_as_percent_of_their_mean_size": 2.2}, "TASK against r²SCAN+rVV10": {"on_each_member's_sign": {"agree": 3, "disagree": 0}, "on_each_pair's_order": {"agree": 3, "disagree": 0}, "mean_difference": 0.377, "mean_absolute_difference_as_percent_of_the_mean_size": 28.8, "mean_absolute_difference_in_changes_between_members_as_percent_of_their_mean_size": 22.2}}}, {"quantity": "the energy over the polar capacitor's, in meV per formula unit", "methods_and_checks": ["Each is a shorted, periodic stack at 0 K, relaxed in r²SCAN+rVV10 in VASP from one domain, with interfaces that the learned potential PET-MAD proposed. The other methods are single points on that structure. The electrodes are strained onto the film, by amounts and in cells that can differ between members. An alloy is one ordered arrangement. A stack with an electrode of pure Fe, Co or Ni has collinear spin, and any other has no spin, even if it's magnetic. These energies have no measured values to be checked against. Faces of nearly the same energy can have very different barriers, and the search can miss a lower one. Between HfO₂, Hf₀.₅Zr₀.₅O₂ and ZrO₂ on one electrode, beyond the usual shift between those films, 30% of the barriers differed by over 0.25 eV (14% of their mean), and the worst by 2.5 eV, which can reverse the change on switching. So such a difference may come from the face that was found, and not from the film or electrode."], "members": [{"member": "HfO₂", "note": "Its cell has 79 Å², with an electrode strained by up to 3%.", "r²SCAN+rVV10": -36.49, "PBEsol": -48.88, "LDA": -36.41, "RPBE": -93.34}, {"member": "Hf₀.₅Zr₀.₅O₂", "note": "Its cell has 79 Å², with an electrode strained by up to 3%.", "r²SCAN+rVV10": -21.36, "PBEsol": -38.27, "LDA": -23.42, "RPBE": -85.45}, {"member": "ZrO₂", "note": "Its cell has 80 Å², with an electrode strained by up to 4%.", "r²SCAN+rVV10": -31.4, "PBEsol": -44.8, "LDA": -33.47, "RPBE": -84.79}], "agreement": {"margin": 3.0, "all methods": {"on_each_member's_sign": {"agree": 3, "disagree": 0}, "on_each_pair's_order": {"agree": 1, "disagree": 0, "too_close_to_tell": 2}}, "PBEsol against r²SCAN+rVV10": {"on_each_member's_sign": {"agree": 3, "disagree": 0}, "on_each_pair's_order": {"agree": 3, "disagree": 0}, "mean_difference": -14.2, "mean_absolute_difference_as_percent_of_the_mean_size": 47.8, "mean_absolute_difference_in_changes_between_members_as_percent_of_their_mean_size": 29.9}, "LDA against r²SCAN+rVV10": {"on_each_member's_sign": {"agree": 3, "disagree": 0}, "on_each_pair's_order": {"agree": 2, "disagree": 0, "too_close_to_tell": 1}, "mean_difference": -1.35, "mean_absolute_difference_as_percent_of_the_mean_size": 4.7, "mean_absolute_difference_in_changes_between_members_as_percent_of_their_mean_size": 14.2}, "RPBE against r²SCAN+rVV10": {"on_each_member's_sign": {"agree": 3, "disagree": 0}, "on_each_pair's_order": {"agree": 2, "disagree": 0, "too_close_to_tell": 1}, "mean_difference": -58.1, "mean_absolute_difference_as_percent_of_the_mean_size": 195.3, "mean_absolute_difference_in_changes_between_members_as_percent_of_their_mean_size": 70.7}}}]}